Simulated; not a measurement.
{"formula": "Ba5(O2)(PO4)3", "space_group": "P6_3/m", "property": "effective masses", "method": {"name": "r²SCAN without spin–orbit coupling or phonons, as the bare bands' conductivity masses, averaged over each edge's carriers at 300 K", "program": "The DFT code and BoltzTraP2 26.3.1"}, "notes": ["A carrier's mass is the harmonic mean over directions.", "The distance to the next band is the least at one k-point, among the states within 0.1 eV of the edge.", "The masses are averaged over magnetic domains.", "The moments are held in their order, which a real crystal may have lost at 300 K. Another order, even of nearly the same energy, can halve or double a heavy mass.", "Values are capped at 50 mₑ. A heavier mass is only rough, and the interpolation's noise can make it far too light.", "The remaining notes are on the crystal's structure and ground state.", "Where the moments lie on non-metals, the gap in r²SCAN can be far narrower than a hybrid functional's.", "r²SCAN can choose the wrong magnetic order, or give one to a crystal that really has none."], "caution": "Some of these results are doubtful; see the notes after them.", "structure": {"cell": {"a": 10.199, "c": 7.75}, "sites": [["Ba", "4f", "1/3", "2/3", -0.0002], ["Ba", "6h", 0.0176, 0.2584, 0.25], ["P", "6h", 0.4038, 0.3697, 0.25], ["O", "4e", 0, 0, 0.085], ["O", "6h", 0.139, 0.66, 0.25], ["O", "6h", 0.5388, 0.1179, 0.25], ["O", "12i", 0.0827, 0.3503, 0.588]], "relaxed_in": "r²SCAN", "starting_structure": "a guess, made by putting other elements into another crystal's structure, and relaxing or resizing it with learned potentials"}, "values": {"electron_mass_mₑ": 39, "electron_masses_by_direction_mₑ": {"in the ab plane": "over 50", "along c": 24}, "electron_density_of_states_mass_mₑ": 11, "effective_density_of_conduction_states_at_300_K_per_cm3": 8.8e+20, "conduction_bottom_at": "L", "distance_to_the_next_conduction_band_of_its_spin_eV": 4.14, "hole_mass_mₑ": 38, "hole_masses_by_direction_mₑ": {"in the ab plane": "over 50", "along c": 18}, "hole_density_of_states_mass_mₑ": 12, "effective_density_of_valence_states_at_300_K_per_cm3": 1e+21, "valence_top_at": "Γ", "distance_to_the_next_valence_band_of_its_spin_eV": 0.39}, "ground_state": {"method": "r²SCAN", "program": "dft", "energy_above_hull_meV_per_atom": 0, "magnetic_order": "antiferromagnetic"}, "notes_on_the_results": {"notes": ["Electrons, whose edge lies at L: 58 mₑ in the ab plane and 23.7 along c, with a harmonic mean of 39.2. Their density-of-states mass, with all bands and valleys, is 10.7 mₑ. At the edge's own wavevector, the next band of its spin lies 4.78 eV higher. Among the states within 0.1 eV of the edge, that vertical distance falls to about 4.14 eV.", "Holes, whose edge lies at Γ: 88 mₑ in the ab plane and 17.7 along c, with a harmonic mean of 37.8. Their density-of-states mass, with all bands and valleys, is 12.0 mₑ. At the edge's own wavevector, the next band of its spin lies 0.48 eV lower. Among the states within 0.1 eV of the edge, that vertical distance falls to about 0.39 eV.", "The gap of these bands, 0.81 eV, is well under HSE06's, 2.53, so their edges may be other states than the real ones, or have other shapes.", "The remaining notes are on the crystal's structure and ground state.", "A distortion to a lower symmetry strains the crystal by up to 0.3% and shifts atoms by up to 0.06 Å, which is averaged out in the structure that is given."], "on_the_method": {"known_error": "We have no test on magnets or on bands as narrow as its electrons' and holes', whose masses depend strongly on the functional, and whose real carriers often hop as small polarons."}}, "run_times": {"this_property": ["r²SCAN single point with band energies, 4 runs (44 atoms, 75 k-points, spin-polarised): from 3.3 min (bands at 61 k-points) to 7.5 min (bands at 320 k-points) on 16 vCPUs (AMD EPYC), summing to 19 min.", "BoltzTraP2, band interpolation and Boltzmann transport (44 atoms, 6 bands, 63 irreducible k-points): 3 s on 4 vCPUs (AMD EPYC).", "Together these used 5.1 vCPU-hours."]}}